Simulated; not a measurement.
{"series": "Pairs of an interstitial O with a defect between the sites in silicon, at the charge -1", "what_changes": "the partner", "about": "These values are gathered from the members' own records, and the series may have further members that aren't given here. A pair of members is compared in the methods that have both. The methods disagree on it if two put it in opposite orders, each by more than any stated margin, and it's otherwise too close to tell if one is within that margin. Signs are counted likewise. A percentage is null where the mean size is within the margin. Agreement between methods doesn't show that they're right.", "quantities": [{"quantity": "the relaxation volume with the Fermi level tied to the valence band's edge, in Å³", "methods_and_checks": ["Plane-wave PAW DFT, from supercells' stresses, with each method on its own lattice. Against measurements, and as a share of their mean size, HSE06 missed the volumes of 12 dopants in Si, Ge, GaAs and diamond by 20% on average, the pressure shifts of 16 levels in Si, Ge, GaAs and InP by 19%, and the traceless dipoles of 6 defects in Si and diamond by 26%, with every clear sign right. Most of those levels' shifts are largely the band's own. No other host was checked, and so no oxide or nitride."], "members": [{"member": "an interstitial F", "HSE06": 14.2, "DD-r²SCAN": 14.3, "r²SCAN": 14.4}, {"member": "an interstitial H", "HSE06": 11.8, "DD-r²SCAN": 11.9, "r²SCAN": 11.8}, {"member": "an interstitial N", "HSE06": 11.9, "DD-r²SCAN": 11.8, "r²SCAN": 11.6}], "agreement": {"margin": 0.7, "all methods": {"on_each_member's_sign": {"agree": 3, "disagree": 0}, "on_each_pair's_order": {"agree": 2, "disagree": 0, "too_close_to_tell": 1}}, "DD-r²SCAN against HSE06": {"on_each_member's_sign": {"agree": 3, "disagree": 0}, "on_each_pair's_order": {"agree": 2, "disagree": 0, "too_close_to_tell": 1}, "mean_difference": 0.0333, "mean_absolute_difference_as_percent_of_the_mean_size": 0.8, "mean_absolute_difference_in_changes_between_members_as_percent_of_their_mean_size": 8.3}, "r²SCAN against HSE06": {"on_each_member's_sign": {"agree": 3, "disagree": 0}, "on_each_pair's_order": {"agree": 2, "disagree": 0, "too_close_to_tell": 1}, "mean_difference": -0.0333, "mean_absolute_difference_as_percent_of_the_mean_size": 1.3, "mean_absolute_difference_in_changes_between_members_as_percent_of_their_mean_size": 20.8}}}]}